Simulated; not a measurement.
{"formula": "Ti3RhAl2C", "space_group": "Fd-3m", "property": "plasma frequency and Fermi velocity", "method": {"name": "r²SCAN", "program": "The DFT code and BoltzTraP2 26.3.1", "known_error": "In our tests on 28 metals, its plasma frequencies missed the measured ones by 13% in the median and were mostly too high, most of all in the magnets Fe and FeSn, at 1.7 and 2.6 times the measured."}, "notes": ["BoltzTraP2 interpolated the bands from 145 irreducible k-points. The sums over the Fermi surface are at 300 K, without spin–orbit coupling. The plasma frequency is Drude's, unscreened. All electrons are taken to have one mean free path λ, which isn't calculated. Correlations that make electrons heavier are left out."], "values": {"plasma_frequency_eV": 1.49, "rms_fermi_velocity_1e5_m_per_s": 1.49, "resistivity_times_mean_free_path_1e-16_ohm_m2": 38.0}, "structure": {"origin_choice": 2, "cell": {"a": 11.559}, "sites": [["Ti", "48f", 0.4391, 0.125, 0.125], ["Rh", "16c", 0, 0, 0], ["Al", "32e", 0.2095, 0.2095, 0.2095], ["C", "16d", 0.5, 0.5, 0.5]], "relaxed_in": "r²SCAN", "starting_structure": "a guess, made by putting other elements into another crystal's structure, and relaxing or resizing it with learned potentials"}, "ground_state": {"method": "r²SCAN", "program": "dft", "energy_above_hull_meV_per_atom": 0, "magnetic_order": "none"}, "notes_on_the_results": {"notes": ["On their own k-mesh, these sums have 0.53 states per eV and atom at the Fermi level."]}, "run_times": {"this_property": ["r²SCAN single point with band energies, 7 runs (28 atoms, 5×5×5 k-mesh): from 14 s (bands at 16 k-points) to 77 s (bands at 320 k-points) on 16 vCPUs, summing to 4.7 min.", "BoltzTraP2, band interpolation and Boltzmann transport, 4 runs (28 atoms): from 3 s (13 bands, 16 irreducible k-points) to 3 s (14 bands, 145 irreducible k-points) on 4 vCPUs (AMD EPYC), summing to 12 s.", "Together these used 77 vCPU-minutes."]}}